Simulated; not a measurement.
{"property": "structure and energy of a dislocation's core", "host": "C", "host_structure": "diamond-cubic", "dislocation": "perfect 60° dislocation", "burgers_vector": "1/2⟨110⟩, 2.52 Å long", "line": "⟨110⟩", "glide_plane": "{111}", "form": "another bonding, which relaxed from the start 'shuffle set, with a fivefold column'", "series": "The perfect 60° dislocation by host and by form, and the dislocations of diamond.", "cell": "A periodic cell of 288 atoms, 5.0 Å long along the line, has two straight dislocations of opposite sign. Each lies 10 Å from the nearest other, and the cell was strained to cancel its mean stress, except along the line. They were begun undissociated, and the cell is too small for widely split partials.", "method": "Plane-wave PAW DFT, at 0 K, with no vibrations or spin–orbit coupling. Every run has a cutoff of 330 eV (the middle of its fade, and below the program's default for many elements) and Gaussian smearing of 0.01 eV. r²SCAN relaxed the structures, at its own lattice. The values in HSE06 and a dielectric-dependent r²SCAN hybrid (17.3% exact exchange, which is 1/ε∞ in r²SCAN) are single points on those. Each supercell's energy follows the DFT code's search for lower electronic states, magnetic ones included. Forces are under 0.005 eV/Å on a 1×1×2 k-mesh that is shifted by a quarter step. The final energies and bands are on Γ-centred meshes, of 1×1×6 in r²SCAN, and 1×1×4 in HSE06 and the dielectric-dependent r²SCAN hybrid.", "search": "Classical potentials, fitted to other crystals of this sort or to this one, relaxed 9527 starts from elasticity, some after heating. DFT relaxed 4 of their low or well-known forms. The learned potential PET-MAD then relaxed 320 random leaps from the lowest, and DFT relaxed none of its other forms. Only neutral cells of this period were tried.", "definition": "Energies are for each Å of one dislocation, as the mean of the two. The excess is over the same atoms in the perfect crystal, and depends on this cell. The core's energy is that less the array's anisotropic elastic energy, such that a lone dipole of width d along x has 2 E_core + 2 K ln(d/b). So it depends on the choice of b as the core's radius. The excess volume is the cell's over the crystal's for the same atoms, at the crystal's length along the line. It includes the change that would cancel the relaxation's leftover stress, by linear elasticity. Forms are compared by the core's energy, with r²SCAN's elastic energies in every method.", "known_errors": "This kind of calculation missed its check against measurements. Only 4 of 11 HSE06 level depths were within a factor of 1.5 (median error 61%), and those of partials in CdTe, ZnSe and GaN, which charge each other in these cells, were 680–850% too deep. r²SCAN matched 9 of 11 imaged forms, no better than guessing, missing AlN's edge and GaN's mixed core. Two spacings in CdTe were 1% and 11% too wide. Energies and bond lengths are unchecked. For the lowest forms of 12 partials and Lomer dislocations, a cell with 1.8 times the atoms changed the core's energy by 0.005 eV/Å (2%) on average, and the array's HSE06 gap by 0.05 eV (5%). Split and metallic cores can change several times as much. In 19 random cases, twice as many leaps from another seed found a lower form twice, by up to 0.015 eV/Å (4%), and once missed the first search's, by 0.07 eV/Å (12%). In 58 tests of r²SCAN, PBEsol and RPBE on small cells, these settings gave forces within 0.5% of those at 600 eV with the default cores.", "excess_energy_eV_per_ang": {"r²SCAN": 4.325, "HSE06": 4.483, "dielectric-dependent r²SCAN hybrid": 4.488}, "agreement": "They span 0.163 eV/Å, or 4% of their mean size.", "in_r²SCAN": {"core_energy_eV_per_ang": 1.827, "elastic_energy_eV_per_ang": 2.498, "prefactor_K_eV_per_ang": 1.817, "excess_volume_ang3_per_ang": 2.8, "crystal": {"lattice_ang": {"a": 3.56}, "stiffness_GPa": {"C11": 1115, "C12": 120, "C44": 589}}}, "forms": {"energy_over_r²SCAN's_lowest_form_eV_per_ang": {"glide set, with a 5/7 ring and its core atoms paired along the line (rings as seen along the line)": {"r²SCAN": 0.0, "HSE06": 0.0, "dielectric-dependent r²SCAN hybrid": 0.0}, "another bonding, which relaxed from the start 'shuffle set, reconstructed', split or spread over 5 Å": {"r²SCAN": 0.47, "HSE06": 0.508, "dielectric-dependent r²SCAN hybrid": 0.469}, "another bonding, which relaxed from the start 'shuffle set, with a fivefold column'": {"r²SCAN": 0.662, "HSE06": 0.753, "dielectric-dependent r²SCAN hybrid": 0.696}}, "agreement": "No method puts another form more than 0.005 eV/Å below r²SCAN's lowest.", "caution": "Some of these results are doubtful; see the notes after them.", "starts_that_gave_no_form_of_their_own": {"glide set, with a 5/7 ring and a single period": "It became like the form: glide set, with a 5/7 ring and its core atoms paired along the line (rings as seen along the line)."}, "notes_on_the_results": {"caution": ["The forms' two cores ended from 11 to 14 Å apart along x. The elastic term makes up for that only roughly: one 60° core of Si differed by 0.06 eV/Å (18%) between 17 and 21 Å."]}}, "Kohn_Sham_levels": {"about": "In eV above the perfect crystal's valence edge, as the potential at the atoms farthest from the cores places it, and at the mesh's k-points. Each lowest_empty_level includes any fall that r²SCAN finds on a mesh with 3×3 points across the line, which catches valleys away from Γ. They include the shifts from the array's strain. Where has_gap is false, bands overlap or are partly filled. bands has up to four filled and four empty ones that reach into the gap (in a magnetic cell each is one spin's), each as its lowest and highest level, its filling, and at its end nearest mid-gap its shares within 2.3 bonds of each core (where an even spread gives 0.11).", "r²SCAN": {"crystal's_gap": 4.38, "highest_filled_level": 0.48, "lowest_empty_level": 2.38, "has_gap": true, "sum_of_the_moments'_sizes_muB": 2.16}, "HSE06": {"crystal's_gap": 5.29, "highest_filled_level": 0.58, "lowest_empty_level": 3.14, "has_gap": true, "sum_of_the_moments'_sizes_muB": 2.2, "bands": [[0.04, 0.55, 1.0, 0.43, 0.44], [0.04, 0.55, 1.0, 0.43, 0.44], [0.28, 0.58, 1.0, 0.43, 0.42], [0.28, 0.58, 1.0, 0.43, 0.42], [3.14, 3.28, 0.0, 0.44, 0.44], [3.14, 3.28, 0.0, 0.44, 0.44], [3.16, 3.56, 0.0, 0.44, 0.44], [3.16, 3.56, 0.0, 0.44, 0.44]]}, "dielectric-dependent r²SCAN hybrid": {"crystal's_gap": 5.59, "highest_filled_level": 0.33, "lowest_empty_level": 3.7, "has_gap": true, "sum_of_the_moments'_sizes_muB": 2.4}}, "structure_in_r²SCAN": {"about": "z is along the line, and y normal to {111}. The atoms nearest to a core are given as element, x, y and z in Å from its middle, and Löwdin charge in e (less the cell's mean). Atoms count as bonded within 1.2 times the crystal's bond.", "cell_ang": [[12.03, -12.34, -0.57], [14.55, 12.34, 0.87], [0.0, 0.0, 5.03]], "one of the two cores": {"period_ang": 2.52, "in_5.03_ang_of_line": {"rings_of_3_4_5_or_7_atoms": {}, "atoms_without_their_four_usual_neighbours": {"C bonded to 3 C": 6}}, "shortest_and_longest_bonds_ang": {"C–C": [1.43, 1.74]}, "least_and_greatest_bond_angle_deg": [97, 122], "least_and_greatest_Voronoi_volume_percent_over_the_crystal's": [-9.3, 32.6], "atoms": ["C -1.05 -1.03 2.62 0.01", "C -1.05 -1.03 0.10 0.01", "C -1.44 0.62 4.92 -0.03", "C -1.44 0.62 2.41 -0.03", "C -0.25 -1.57 3.99 0.00", "C -0.25 -1.57 1.47 0.00", "C 1.31 0.97 3.16 -0.05", "C 1.31 0.97 0.65 -0.05", "C 1.70 0.34 4.38 0.01", "C 1.70 0.34 1.87 0.01", "C 1.43 -1.18 1.71 0.01", "C 1.43 -1.18 4.22 0.01", "C -0.59 2.38 4.73 -0.01", "C -0.59 2.38 2.21 -0.01", "C -2.28 0.93 1.12 0.01", "C -2.28 0.93 3.64 0.01", "C 2.13 -1.74 2.97 0.00", "C 2.13 -1.74 0.46 0.00", "C 1.48 2.42 3.28 0.00", "C 1.48 2.42 0.77 0.00"]}}, "run_times": ["r²SCAN relaxations of a clean dipole's atoms and cell, in the DFT code, 2 runs (288 atoms): 241 to 1,068 s each on 8 vCPUs (AMD EPYC).", "r²SCAN band edges of a clean dipole, in the DFT code, 2 runs (288 atoms): 28 to 33 s each on 16 vCPUs (AMD EPYC).", "r²SCAN band edges of a clean dipole, in the DFT code (288 atoms): 17 s on one H100.", "r²SCAN single point of a clean dipole, with a search for lower electronic states, in the DFT code (288 atoms): 345 s on 8 vCPUs (AMD EPYC).", "HSE06 single point of a clean dipole, with a search for lower electronic states, in the DFT code (288 atoms): 18 s on one H200.", "dielectric-dependent r²SCAN hybrid single point of a clean dipole, with a search for lower electronic states, in the DFT code (288 atoms): 23 s on one H200.", "a search for other forms of the cores, with the learned potential PET-MAD, 2 runs (288 atoms): 770 to 1,020 s each on 16 vCPUs (AMD EPYC).", "r²SCAN single point of the perfect supercell, with a search for lower electronic states, in the DFT code (288 atoms): 95 s on 8 vCPUs (AMD EPYC).", "HSE06 single point of the perfect supercell, with a search for lower electronic states, in the DFT code (288 atoms): 19 s on one H200.", "dielectric-dependent r²SCAN hybrid single point of the perfect supercell, with a search for lower electronic states, in the DFT code (288 atoms): 19 s on one H100."]}